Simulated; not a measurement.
{"formula": "Sr3InGe3", "space_group": "C2/m", "property": "plasma frequency and Fermi velocity", "method": {"name": "r²SCAN", "program": "The DFT code and BoltzTraP2 26.3.1", "known_error": "In our tests on 28 metals, its plasma frequencies missed the measured ones by 13% in the median and were mostly too high, most of all in the magnets Fe and FeSn, at 1.7 and 2.6 times the measured."}, "notes": ["BoltzTraP2 interpolated the bands from 2998 irreducible k-points. The sums over the Fermi surface are at 300 K, without spin–orbit coupling. The plasma frequency is Drude's, unscreened. All electrons are taken to have one mean free path λ, which isn't calculated. Correlations that make electrons heavier are left out."], "caution": "Some of these results are doubtful; see the notes after them.", "structure": {"cell": {"a": 11.882, "b": 4.747, "c": 14.828, "beta": 109.18}, "sites": [["Sr", "4i", 0.0126, 0, 0.3773], ["Sr", "4i", 0.1058, 0, 0.9253], ["Sr", "4i", 0.2276, 0, 0.2228], ["In", "4i", 0.2808, 0, 0.6036], ["Ge", "4i", 0.3561, 0, 0.4446], ["Ge", "4i", 0.4031, 0, 0.9253], ["Ge", "4i", 0.4823, 0, 0.779]], "relaxed_in": "r²SCAN", "starting_structure": "a guess, made by putting other elements into a known structure and scaling its cell"}, "values": {"plasma_frequency_eV": 1.1, "rms_fermi_velocity_1e5_m_per_s": 2.8, "resistivity_times_mean_free_path_1e-16_ohm_m2": 130, "lowest_plasma_frequency_eV": 0.9, "highest_plasma_frequency_eV": 1.39, "resistivity_times_mean_free_path_along_best_axis_1e-16_ohm_m2": 92.8, "resistivity_times_mean_free_path_along_worst_axis_1e-16_ohm_m2": 169}, "ground_state": {"method": "r²SCAN", "program": "dft", "energy_above_hull_meV_per_atom": 40, "magnetic_order": "none"}, "notes_on_the_results": {"notes": ["The plasma frequency is 1.39 eV along b, 0.93 at 4° from [101] and 0.90 at 17° from [10−1], with a root mean square of 1.10. On their own k-mesh, these sums have 0.17 states per eV and atom at the Fermi level.", "The resistivity times λ is 92.8 × 10⁻¹⁶ Ω m² along b, 156 at 4° from the normal to the ab plane and 169 at 4° from a, with a harmonic mean of 130.", "In this method it has few carriers, whose number rests on a slight overlap of the bands, so these figures are only rough."]}, "run_times": {"this_property": ["r²SCAN single point with band energies, 10 runs (14 atoms, 144 k-points): from 15 s (bands at 157 k-points) to 1.7 min (bands at 1,499 k-points) on 16 vCPUs, summing to 10 min.", "BoltzTraP2, band interpolation and Boltzmann transport, 5 runs (14 atoms): from 3 s (7 bands, 64 irreducible k-points) to 49 s (7 bands, 2,998 irreducible k-points) on 4 vCPUs (Intel Xeon), summing to 67 s.", "Together these used 2.9 vCPU-hours."]}}